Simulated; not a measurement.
{"title": "Diffusion of Be through ordered TiTaN₂, as an interstitial", "series": ["Be in conducting nitrides, between the sites", "Guests in ordered TiTaN₂, between the sites"], "method": "Plane-wave PAW DFT in our DFT code, in a neutral periodic cell of the ideal crystal, of fixed size, at 0 K, with no zero-point energy or spin–orbit coupling. The learned potential PET-OMat-S 1.0 proposed starting structures, and gives none of the values. r²SCAN relaxed them with quicker settings: a 2×2×2 k-mesh, a smearing of 0.2 eV, coarser grids, larger cores for a host's late metals, and plane waves that fade out around 390 eV. r²SCAN's energies are single points at those structures, on a 6×6×6 mesh (interpolated from a coarser one) with that cutoff at 510 eV and a search for lower electronic and magnetic states, and are extrapolated from a smearing of 0.1 eV to none. PBEsol, RPBE and optB86b-vdW gave single points on the coarse mesh, with spin only where r²SCAN has moments and with those structures stretched to each one's own lattice, and take r²SCAN's correction for the mesh. Tantalum has 13 valence electrons.", "search": "The potential found 12 forms and tried 41 paths between them. r²SCAN then made 8 relaxations, screened the saddles that could matter by single points, and made 2 climbing-image elastic bands, from bent starts. No saddle's vibrations were calculated. The search lets the guest push out a host atom that stays near, but adds no other defect to the ideal crystal. This is diffusion through the perfect lattice, while in a real film grain boundaries are often much faster.", "definitions": "The migration barrier is the highest saddle of the lowest path found on which the guest can travel without end, over the defect's lowest form. The highest saddle over the guest's own element is the solution energy plus the barrier. The guest comes from hexagonal close-packed Be. A relaxation volume is by how much the defect would swell the crystal at a fixed shape (which the bulk modulus also assumes), and directions are on the conventional cell's three axes.", "known_errors": "Interstitials' barriers in compounds haven't been checked against measurements. In tests, a final mesh 1.6 times as dense moved 9 barriers by 0.01 eV on average (0.4% of their size, and 0.03 eV at most), and 21 vacancies' formation energies by 0.03 eV on average (1.4% of their size, and 0.13 eV at most). Cells of twice the size moved 14 barriers by 0.09 eV on average (3.0% of their size, and 0.39 eV at most), and 12 vacancies' formation energies by 0.07 eV on average (2.3% of their size, and 0.29 eV at most). VASP in our DFT code's place moved 7 barriers by 0.01 eV on average (0.3% of their size, and 0.02 eV at most), and 4 vacancies' formation energies by 0.01 eV on average (0.3% of their size, and 0.02 eV at most). The search can miss a lower path or form. Of 53 routes that a test searched again, twice as hard and with other potentials, 4 ended with a saddle or a resting form over 0.1 eV lower, and 2 with one that much higher, by up to 23% of the barrier. ", "host": {"name": "ordered TiTaN₂", "structure": "rock salt with its two metals in the γ-LiFeO₂ order, as a model of the random alloy", "space_group": "I4_1/amd (141)", "r²SCAN lattice constants, Å": [4.319, 4.319, 8.647], "r²SCAN bulk modulus, GPa": 322, "supercell": "128 sites, at least 12.22 Å from their images", "formation energy, eV per atom": {"r²SCAN": -1.5, "PBEsol": -1.53, "RPBE": -1.12, "optB86b-vdW": -1.53}, "r²SCAN mean Bader charges, e": {"Ti": 1.74, "Ta": 2.06, "N": -1.9}}, "values": {"migration barrier, eV": {"r²SCAN": 1.78, "PBEsol": 1.7, "RPBE": 1.58, "optB86b-vdW": 1.65}, "solution energy, eV": {"r²SCAN": 3.63, "PBEsol": 3.97, "RPBE": 3.66, "optB86b-vdW": 3.78}, "highest saddle over the guest's own element, eV": {"r²SCAN": 5.41, "PBEsol": 5.68, "RPBE": 5.25, "optB86b-vdW": 5.44}, "directions": "That barrier is for travel along [1 0 0] or any equivalent.", "migration barrier in all three dimensions, eV": {"r²SCAN": 1.81, "PBEsol": 1.84, "RPBE": 1.69, "optB86b-vdW": 1.76}, "agreement": "r²SCAN, PBEsol, RPBE and optB86b-vdW put the migration barrier from 1.58 to 1.78 eV, a spread of 11% of r²SCAN's value."}, "rates": {"about": "Each is log₁₀ of a rate in s⁻¹, as ν exp(−E/kT) with that functional's energy. ν is 14 THz, the frequency in a sine-shaped well of the limiting hop's r²SCAN height, length and mass. That leaves out the entropy and the number of equivalent hops, which can add two or more decades, and an error of 0.1 eV is 0.75 decades at 400 °C.", "one interstitial's passages over the highest saddle": {"100 °C": {"r²SCAN": -10.9, "PBEsol": -9.9, "RPBE": -8.2, "optB86b-vdW": -9.2}, "400 °C": {"r²SCAN": -0.2, "PBEsol": 0.4, "RPBE": 1.3, "optB86b-vdW": 0.8}, "800 °C": {"r²SCAN": 4.8, "PBEsol": 5.1, "RPBE": 5.7, "optB86b-vdW": 5.4}}}, "the lowest form, in r²SCAN": {"form": "The guest lies off the sites, 1.82 Å from the nearest.", "guest's nearest atoms' distances, Å": {"N": [1.67, 1.67, 1.73, 1.73]}, "guest's Bader charge, e": 1.67, "guest's Bader volume, Å³": 1.3, "guest's moment, μB": 0.0, "relaxation volume, Å³": 9.8, "atoms around the guest (x y z from it, Å)": "N -0.98 -0.92 0.99; N 0.98 -0.92 -0.99; N 0.98 1.03 0.98; N -0.98 1.03 -0.98; Ti -1.30 -1.22 -1.29; Ti 1.30 -1.22 1.29; Ta -1.27 1.36 1.28; Ta 1.27 1.36 -1.28"}, "the highest saddle, in r²SCAN": {"on a hop in which": "the guest moves 2.16 Å", "guest's nearest atoms' distances, Å": {"N": [1.56, 1.58], "Ti": [2.0]}, "guest's Bader charge, e": 1.62, "guest's Bader volume, Å³": 1.6, "guest's moment, μB": 0.0, "relaxation volume, Å³": 11.9, "atoms around the guest (x y z from it, Å)": "N 0.82 0.00 -1.32; N -1.32 0.01 0.86; Ti 1.39 -0.01 1.43; Ta -1.56 0.02 -1.53; N 0.85 1.95 0.89; N 0.86 -1.97 0.89; Ti 0.91 2.25 -1.22; Ti 0.89 -2.26 -1.27; N -1.29 -2.09 -1.24; Ta -1.31 -2.23 0.97; Ta -1.30 2.25 0.95; N -1.28 2.12 -1.27; Ta 3.11 0.02 -1.31; N 3.26 0.01 0.89; Ti -1.34 0.01 3.12; N 0.84 0.01 3.29"}, "path": {"about": "Energies here are r²SCAN's with the quicker settings, over form A, which is the lowest with the final ones. These hops can be repeated without end, and each round advances the guest by 2.16 Å along [1 0 0] on average.", "forms": {"A": {"energy, eV": 0.0, "form": "The guest lies off the sites, 1.82 Å from the nearest."}}, "hops": [{"from": "A", "to": "A", "in which": "the guest moves 2.16 Å", "top, eV": 1.86}]}, "run_times": ["r²SCAN relaxation of the perfect supercell, in our DFT code (128 atoms): 82 s on 16 vCPUs (AMD EPYC).", "r²SCAN single points at the full cutoff, on the fine mesh with a search for lower electronic states, and on the coarse mesh, in our DFT code (128 atoms): 733 s on 32 vCPUs (AMD EPYC).", "single points in PBEsol, RPBE, optB86b-vdW, in our DFT code (128 atoms): 118 s on 8 vCPUs (AMD EPYC).", "relaxations of a reference crystal or molecule in each functional, in our DFT code, 10 runs (1 to 8 atoms): 5 to 110 s each on 8 vCPUs (AMD EPYC).", "a search for forms and paths with the learned potential PET-OMat-S 1.0, which only proposes structures (129 atoms): 682 s on 8 vCPUs (AMD EPYC).", "a stretch of the search for the lowest path, which is many r²SCAN relaxations and elastic bands, in our DFT code (129 atoms): 89 s on one H100.", "r²SCAN single points at the full cutoff, on the fine mesh with a search for lower electronic states, and on the coarse mesh, in our DFT code, 3 runs (129 atoms): 47 to 59 s each on one H100.", "single points in PBEsol, RPBE, optB86b-vdW, in our DFT code (129 atoms): 21 s on one H100."]}